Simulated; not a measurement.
{"series": "Local modes of P_Si–O_i in 4H-SiC, by charge", "what_changes": "the charge", "about": "These values are gathered from the members' own records, and the series may have further members that aren't given here. A pair of members is compared in the methods that have both. The methods disagree on it if two put it in opposite orders, each by more than any stated margin, and it's otherwise too close to tell if one is within that margin. Signs are counted likewise. A percentage is null where the mean size is within the margin. Agreement between methods doesn't show that they're right.", "quantities": [{"quantity": "the harmonic wavenumber of the highest local vibrational mode of the defect's light atoms and their neighbours, in cm⁻¹", "methods_and_checks": ["Plane-wave PAW DFT in VASP, by finite displacements, in cells of 64 to 224 sites. Each method relaxes the defect itself, on one fixed lattice. A mode counts as local only outside the host's phonon bands, so a defect with none may still vibrate faster than one whose mode lies in a gap between them. Another method's value is for the mode that is highest in r²SCAN, though it may not be that method's own highest. It's r²SCAN's value times their ratio, which may be from a smaller cell or fewer k-points. A small v is a vacancy. For modes of heavier atoms, r²SCAN passed a check against 45 measured lines in semiconductors, with none in an oxide. It found no mode for one. Its harmonic values of the rest were 2.0% off on average and 9% at worst, and its changes between defects in one host were 8% off, with the right sign in 269 of the 270 that were over 3%. HSE06 was about 2% off, and PBEsol and RPBE 3 to 4% too low."], "members": [{"member": "-1", "note": "In r²SCAN it lies in the gap between the host's phonon bands, from 627 to 740 cm⁻¹. It's mostly a motion of the atoms about the light ones.", "r²SCAN": 700.0, "HSE06": 711.0, "PBEsol": 697.0, "RPBE": 702.0}, {"member": "+1", "note": "In r²SCAN it lies 33% above the host's phonon bands. The light atom with the largest share is O (59%), which is nearest to C at 1.40 Å and Si at 1.61 Å.", "r²SCAN": 1276.0, "HSE06": 1324.0, "PBEsol": 1260.0, "RPBE": 1248.0}], "agreement": {"margin": 10.0, "all methods": {"on_each_member's_sign": {"agree": 2, "disagree": 0}, "on_each_pair's_order": {"agree": 1, "disagree": 0}}, "HSE06 against r²SCAN": {"on_each_member's_sign": {"agree": 2, "disagree": 0}, "on_each_pair's_order": {"agree": 1, "disagree": 0}, "mean_difference": 29.5, "mean_absolute_difference_as_percent_of_the_mean_size": 3.0, "mean_absolute_difference_in_changes_between_members_as_percent_of_their_mean_size": 6.4}, "PBEsol against r²SCAN": {"on_each_member's_sign": {"agree": 2, "disagree": 0}, "on_each_pair's_order": {"agree": 1, "disagree": 0}, "mean_difference": -9.5, "mean_absolute_difference_as_percent_of_the_mean_size": 1.0, "mean_absolute_difference_in_changes_between_members_as_percent_of_their_mean_size": 2.3}, "RPBE against r²SCAN": {"on_each_member's_sign": {"agree": 2, "disagree": 0}, "on_each_pair's_order": {"agree": 1, "disagree": 0}, "mean_difference": -13.0, "mean_absolute_difference_as_percent_of_the_mean_size": 1.5, "mean_absolute_difference_in_changes_between_members_as_percent_of_their_mean_size": 5.2}}}]}